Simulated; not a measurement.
{"formula": "Y3ScS6", "space_group": "P2_1/m", "property": "Bader charges", "method": {"name": "r²SCAN, with Bader's analysis of the density", "program": "our DFT code", "known_error": "In our tests on over 100 crystals, our DFT code's and VASP's mean charges of an element differed by 0.01 e in the median, and by about 0.3 e at most, in perchlorates, where our DFT code's match a calculation with all the electrons."}, "notes": ["Sites are numbered by element in the order of the structure's list, and are given only where an element's atoms differ by 0.05 e or more.", "A Bader charge is not an oxidation state: in a salt it's usually smaller, and in an alloy it also counts how the atoms share the space.", "Our own script averages the atoms' charges, and gives any maximum of the density on a bond between two like atoms of a non-metal or metalloid to those atoms.", "The remaining notes are on the crystal's structure and ground state.", "The gap in r²SCAN is typically 20 to 30% too narrow, by our tests."], "structure": {"cell": {"a": 10.799, "b": 3.874, "c": 11.169, "beta": 108.26}, "sites": [["Y", "2e", 0.0471, 0.25, 0.1974], ["Y", "2e", 0.4388, 0.25, 0.3343], ["Y", "2e", 0.6845, 0.25, 0.0089], ["Sc", "2e", 0.1538, 0.25, 0.5825], ["S", "2e", 0.1107, 0.25, 0.9585], ["S", "2e", 0.3858, 0.25, 0.56], ["S", "2e", 0.4787, 0.25, 0.1131], ["S", "2e", 0.7447, 0.25, 0.7752], ["S", "2e", 0.8099, 0.25, 0.2633], ["S", "2e", 0.92, 0.25, 0.5908]], "relaxed_in": "r²SCAN", "starting_structure": "a guess, made by putting other elements into another crystal's structure, and relaxing or resizing it with learned potentials"}, "values": {"mean_charges_e": {"Y": 2.04, "Sc": 1.89, "S": -1.33}, "charges_of_unlike_sites_e": {"S1": -1.35, "S2": -1.35, "S3": -1.32, "S4": -1.37, "S5": -1.28, "S6": -1.33}, "mean_basin_volumes_Å3": {"Y": 14.4, "Sc": 10.3, "S": 28.1}}, "ground_state": {"method": "r²SCAN", "program": "our DFT code", "energy_above_hull_meV_per_atom": 12, "magnetic_order": "none"}, "run_times": {"this_property": ["Our DFT code, r²SCAN single point with Bader charges (20 atoms, 90 k-points): 10 s on 16 vCPUs (AMD EPYC)."]}}